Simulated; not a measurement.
{"formula": "Ti2AgGa3", "space_group": "Imm2", "property": "plasma frequency and Fermi velocity", "method": {"name": "r²SCAN", "program": "The DFT code and BoltzTraP2 26.3.1", "known_error": "In our tests on 28 metals, its plasma frequencies missed the measured ones by 13% in the median and were mostly too high, most of all in the magnets Fe and FeSn, at 1.7 and 2.6 times the measured."}, "notes": ["BoltzTraP2 interpolated the bands from 4730 irreducible k-points. The sums over the Fermi surface are at 300 K, without spin–orbit coupling. The plasma frequency is Drude's, unscreened. All electrons are taken to have one mean free path λ, which isn't calculated. Correlations that make electrons heavier are left out."], "values": {"plasma_frequency_eV": 2.21, "rms_fermi_velocity_1e5_m_per_s": 2.96, "resistivity_times_mean_free_path_1e-16_ohm_m2": 32.5, "lowest_plasma_frequency_eV": 1.71, "highest_plasma_frequency_eV": 2.9, "resistivity_times_mean_free_path_along_best_axis_1e-16_ohm_m2": 19.2, "resistivity_times_mean_free_path_along_worst_axis_1e-16_ohm_m2": 50.5}, "structure": {"cell": {"a": 4.319, "b": 5.907, "c": 7.475}, "sites": [["Ti", "4d", 0, 0.2464, 0], ["Ag", "2a", 0, 0, 0.3347], ["Ga", "2a", 0, 0, 0.6689], ["Ga", "2b", 0, 0.5, 0.3319], ["Ga", "2b", 0, 0.5, 0.6643]], "relaxed_in": "r²SCAN", "starting_structure": "a guess, made by putting other elements into a known structure and scaling its cell"}, "ground_state": {"method": "r²SCAN", "program": "dft", "energy_above_hull_meV_per_atom": 124, "magnetic_order": "none"}, "notes_on_the_results": {"notes": ["The plasma frequency is 2.90 eV along b, 1.80 along c and 1.71 along a, with a root mean square of 2.21. On their own k-mesh, these sums have 0.34 states per eV and atom at the Fermi level.", "The resistivity times λ is 19.2 × 10⁻¹⁶ Ω m² along b, 48.5 along c and 50.5 along a, with a harmonic mean of 32.5.", "The remaining notes are on the crystal's structure and ground state.", "The crystal's relaxation began in space group Cm with 6 atoms in the primitive cell, and ended within 0.03 Å of the higher symmetry of space group Imm2."]}, "run_times": {"this_property": ["r²SCAN single point with band energies (6 atoms, 480 k-points, bands at 216 k-points): 21 s on 4 vCPUs (AMD EPYC).", "r²SCAN single point with band energies, 7 runs (6 atoms, 480 k-points): from 11 s (bands at 320 k-points) to 36 s (bands at 2,365 k-points) on 16 vCPUs (AMD EPYC), summing to 2.4 min.", "BoltzTraP2, band interpolation and Boltzmann transport, 3 runs (6 atoms, 5 bands): from 4 s (216 irreducible k-points) to 14 s (1,614 irreducible k-points) on 4 vCPUs (AMD EPYC), summing to 23 s.", "BoltzTraP2, band interpolation and Boltzmann transport (6 atoms, 5 bands, 4,730 irreducible k-points): 55 s on 32 vCPUs (AMD EPYC).", "Together these used 71 vCPU-minutes."]}}